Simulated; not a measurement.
{"material": "R3m GeTe(11-20) on Pnma BaBr₂(100)", "family": "junctions of semiconductors and insulators", "design": {"substrate": "BaBr2", "film": "GeTe", "fit": 1}, "method": "One abrupt interface between two stoichiometric slabs in vacuum, at 0 K, with the film strained to the substrate. Indices are on the axes of each space group's standard setting. Each crystal was relaxed beforehand in r²SCAN+rVV10 in VASP. The learned potential PET-MAD ranked its faces and endings, and with D3 chose the arrangement, and but for magnetic metals and some other magnets set the film's thinning and inner displacements and each slab's far face, which DFT holds as they are. r²SCAN+rVV10 in our DFT code (PAW, 480 eV, dipole correction) relaxed up to 6 Å on each side of the interface, and the same atoms of each slab alone, for up to three pairs of endings. The values are those of the pair with the highest work of separation less the cost of its two cuts, which is the potential's less what the bare slabs gain in DFT. Band edges are those of the unstrained bulk crystals in HSE06, plus any spin–orbit shift, lined up by the atoms' potentials in each slab's middle, and followed to the interface along any field there. The spin–orbit shifts of GeTe are HSE06's own, on that build. They're how far the whole zone's edges move, against the mean potential, when the coupling is turned on. The spin–orbit shifts of BaBr₂ are from r²SCAN in VASP.", "check_against_measurements": {"summary": "The valence offsets were compared with published measurements on 103 pairs, whatever face was measured, and the conduction offsets on 40, many of them derived from measured gaps. They were 0.91 and 0.93 eV off (root mean square). Half of the valence offsets were within 0.38 eV, but 19 missed by over 1 eV, and the worst by 3.9 eV. Sorted afterwards, those with a face that is said to be made neutral by a partly filled plane, or with a warning of a field, did no better than predicting no change, and those with a gap of over 6 eV were about 1.2 eV off. The work and the dipole are unchecked. About a fifth of the library was added after this comparison: most of its magnets, ordered alloys and semimetals, every crystal of over 24 atoms, and those with Pr, Nd or a noble gas.", "properties": {"valence offset": {"bar": "missed, with a mean error in a change of 0.92 eV, against a bar of 0.35 and 1.76 for predicting no change", "least_change_taken_as_resolved": "0.95 eV"}, "conduction offset": {"bar": "missed, with a mean error in a change of 0.70 eV, against a bar of 0.35 and 1.42 for predicting no change", "least_change_taken_as_resolved": "0.95 eV"}}}, "known_limit": "Our DFT code often warns that a k-mesh, which is shifted off Γ, lacks the crystal's symmetry. For 107 bulk crystals with that warning, the HSE06 gaps were within 0.1 eV of VASP's. Its effect on the slabs is untested.", "warnings": ["Nothing tests how far the two crystals would react in time, or whether this interface could be grown. Other faces, endings or oxygen contents can give very different values."], "caution": "Some of these results are doubtful; see the notes after them.", "substrate": {"formula": "BaBr2", "space_group": "Pnma", "lattice_lengths_A": [8.241, 4.939, 9.924], "face": "(100)", "cells_in_the_ending": 1, "outer_planes_before_relaxing": "Br, Br at 1.4 Å, Ba₂ at 2.3 Å", "on_the_relaxed_bare_face": "each element's outermost atom lies at a depth of 0.0 Å for Br and 1.9 Å for Ba", "hse06_gap_eV": 5.19, "r2scan_rvv10_gap_without_spin_orbit_coupling_eV": 4.68, "spin_orbit_coupling_included": true, "bare_ionisation_energy_eV": 7.92, "bare_electron_affinity_eV": 2.73}, "film": {"formula": "GeTe", "space_group": "R3m", "lattice_lengths_A": [4.177, 4.177, 10.751], "face": "(11-20)", "cells_in_the_ending": 1, "outer_planes_before_relaxing": "GeTe, GeTe at 2.1 Å", "on_the_relaxed_bare_face": "each element's outermost atom lies at a depth of 0.0 Å for Te and 0.3 Å for Ge", "note": "The lattice lengths are the unstrained crystal's, and the bare levels the strained film's.", "hse06_gap_eV": 0.6, "r2scan_rvv10_gap_without_spin_orbit_coupling_eV": 0.55, "spin_orbit_coupling_included": true, "bare_ionisation_energy_eV": 4.6, "bare_electron_affinity_eV": 4.0}, "fit": "6 cells of GeTe(11-20) on 3 of BaBr₂(100), with [4-40-1] along [001], in 147.0 Å² and 222 atoms; the film is strained by −1.1% and −4.5% in the plane and +2.0% along its normal", "values": {"valence_offset_eV": 3.27, "conduction_offset_eV": -1.32, "work_of_separation_J_per_m2": 0.26, "shortest_distance_across_A": 2.87, "interface_dipole_eV": -0.04, "alignment": "straddling (type I), with the lower conduction edge in GeTe and the higher valence edge in GeTe"}, "standard_errors": {"work_of_separation_J_per_m2": 0.03, "valence_offset_eV": 0.1, "conduction_offset_eV": 0.1, "interface_dipole_eV": 0.05, "shortest_distance_across_A": 0.12}, "definitions": {"valence_offset_eV": "The film's valence edge less the substrate's.", "conduction_offset_eV": "The film's conduction edge less the substrate's.", "work_of_separation_J_per_m2": "The energy to part the interface into two relaxed slabs, with the film still strained.", "shortest_distance_across_A": "The shortest distance between an atom of the substrate and one of the film.", "interface_dipole_eV": "How far joining raises the film's levels against the substrate's, from where a common vacuum level puts them.", "standard_errors": "Rough allowances for tied endings, a field in a slab, charge in r²SCAN's bands or a semimetal's gap on the k-mesh. They aren't statistical, and leave out the method's own error."}, "search": ["the learned potential PET-MAD, with D3's dispersion, relaxed 32 placings of 2 pairs of endings, and has a work of separation of 0.27 J/m² for this one", "BaBr₂ ends, before relaxing and in one cell of its face, in Br, Br at 1.4 Å, Ba₂ at 2.3 Å", "GeTe ends, before relaxing and in one cell of its face, in GeTe, GeTe at 2.1 Å"], "other_endings": ["in the same DFT with BaBr₂ ending in Br, Br at 1.0 Å, Ba₂ at 1.8 Å, Br at 2.7 Å, which ranks 0.02 J/m² behind: valence offset +3.07 eV, conduction offset −1.52 eV, dipole +0.06 eV and work of separation 0.21 J/m², with a bare ionisation energy of 7.61 eV for BaBr₂ and Ge–Br nearest across (its joined cell's furthest atom, of Br, moved 0.82 Å)", "another pair of endings ties with the first, in this ranking or in the potential's alone, so its values could have come first"], "bonding": "shortest distance across 2.87 Å (Ge–Br, the film's atom first); contacts within 1.17 times their covalent radii and 0.7 Å of both atoms' shortest: Te–Ba 1.4 per nm² at 4.00–4.04 Å", "structure": {"cell_A": [[0.0, 9.924, 0.0], [-14.818, 0.0, 0.0], [0.0, 0.0, 57.6]], "symbols": "Br Br Ba Ba Br Br Br Br Ba Ba Br Br Br Br Ba Ba Br Br Br Br Ba Ba Br Br Br Br Ba Ba Br Br Br Br Ba Ba Br Br Br Br Ba Ba Br Br Br Br Ba Ba Br Br Br Br Ba Ba Br Br Br Br Ba Ba Br Br Br Br Ba Ba Br Br Br Br Ba Ba Br Br Br Br Ba Ba Br Br Br Br Ba Ba Br Br Br Br Ba Ba Br Br Ge Te Ge Te Ge Te Ge Te Ge Te Ge Te Ge Te Ge Te Ge Te Ge Te Ge Te Ge Te Ge Te Ge Te Ge Te Ge Te Ge Te Ge Te Ge Te Ge Te Ge Te Ge Te Ge Te Ge Te Ge Te Ge Te Ge Te Ge Te Ge Te Ge Te Ge Te Ge Te Ge Te Ge Te Ge Te Ge Te Ge Te Ge Te Ge Te Ge Te Ge Te Ge Te Ge Te Ge Te Ge Te Ge Te Ge Te Ge Te Ge Te Ge Te Ge Te Ge Te Ge Te Ge Te Ge Te Ge Te Ge Te Ge Te Ge Te Ge Te Ge Te Ge Te Ge Te Ge Te Ge Te Ge Te", "substrate_atoms": 90, "positions_from_the_learned_potential_A": [[-6.17, 6.53, 6.83], [-8.64, 9.69, 7.7], [-8.64, 6.43, 8.75], [-6.17, 1.1, 9.14], [-6.18, 4.21, 9.71], [-6.17, 8.26, 10.77], [-8.64, 1.68, 11.32], [-8.64, 5.66, 12.11], [-8.64, 8.75, 13.06], [-6.17, 3.78, 13.08], [-6.17, 0.69, 13.94], [-6.17, 6.66, 14.9], [-8.64, 3.27, 15.36], [-8.64, 9.23, 16.31], [-8.64, 6.14, 17.18], [-6.17, 1.18, 17.2], [-6.17, 4.27, 18.06], [-6.17, 8.23, 19.02], [-8.64, 1.69, 19.48], [-8.64, 5.65, 20.43], [-8.64, 8.75, 21.3], [-6.17, 3.78, 21.32], [-6.17, 0.68, 22.23], [-6.11, 6.76, 23.01], [-8.75, 3.26, 23.49], [-8.86, 9.34, 24.66], [-8.49, 6.21, 25.17], [-6.12, 0.96, 25.42], [-6.38, 4.08, 26.08], [-6.31, 7.93, 26.93], [-1.23, 6.53, 6.83], [-3.7, 9.69, 7.7], [-3.7, 6.43, 8.75], [-1.23, 1.1, 9.14], [-1.24, 4.21, 9.71], [-1.23, 8.26, 10.77], [-3.7, 1.68, 11.32], [-3.7, 5.66, 12.11], [-3.7, 8.75, 13.06], [-1.23, 3.78, 13.08], [-1.23, 0.69, 13.94], [-1.23, 6.66, 14.9], [-3.7, 3.27, 15.36], [-3.7, 9.23, 16.31], [-3.7, 6.14, 17.18], [-1.23, 1.18, 17.2], [-1.23, 4.27, 18.06], [-1.23, 8.23, 19.02], [-3.7, 1.69, 19.48], [-3.7, 5.65, 20.43], [-3.7, 8.75, 21.3], [-1.23, 3.78, 21.32], [-1.16, 0.69, 22.33], [-1.14, 6.51, 23.31], [-3.61, 3.28, 23.67], [-3.47, 9.15, 24.66], [-3.92, 6.08, 25.54], [-1.21, 1.49, 25.61], [-1.43, 4.62, 26.86], [-3.87, 1.6, 27.49], [-11.1, 6.53, 6.83], [-13.58, 9.69, 7.7], [-13.58, 6.43, 8.75], [-11.11, 1.1, 9.14], [-11.11, 4.21, 9.71], [-11.11, 8.26, 10.77], [-13.58, 1.68, 11.32], [-13.58, 5.66, 12.11], [-13.58, 8.75, 13.06], [-11.11, 3.78, 13.08], [-11.11, 0.69, 13.94], [-11.11, 6.66, 14.9], [-13.58, 3.27, 15.36], [-13.58, 9.23, 16.31], [-13.58, 6.14, 17.18], [-11.11, 1.18, 17.2], [-11.11, 4.27, 18.06], [-11.11, 8.23, 19.02], [-13.58, 1.69, 19.48], [-13.58, 5.65, 20.43], [-13.58, 8.75, 21.3], [-11.11, 3.78, 21.32], [-11.17, 0.67, 22.17], [-11.17, 6.65, 23.17], [-13.54, 3.31, 23.63], [-13.54, 9.11, 25.05], [-13.53, 5.87, 25.64], [-11.12, 1.54, 25.25], [-10.69, 4.57, 26.55], [-13.34, 2.28, 27.18], [-10.8, 3.29, 50.5], [-8.1, 1.52, 50.77], [-7.02, 3.22, 48.85], [-9.35, 4.83, 48.63], [-10.88, 3.22, 46.34], [-8.13, 1.51, 46.42], [-7.14, 3.14, 44.36], [-9.37, 4.81, 44.35], [-10.85, 3.14, 42.23], [-8.13, 1.51, 42.22], [-7.14, 3.14, 40.09], [-9.37, 4.81, 40.09], [-10.85, 3.14, 37.96], [-8.13, 1.51, 37.96], [-7.14, 3.14, 35.83], [-9.37, 4.81, 35.83], [-10.89, 3.22, 33.82], [-8.13, 1.52, 33.74], [-7.03, 3.21, 31.26], [-9.37, 4.82, 31.46], [-10.89, 3.32, 29.59], [-8.07, 1.52, 29.24], [-8.33, 6.6, 50.5], [-5.63, 4.83, 50.77], [-4.55, 6.53, 48.85], [-6.88, 8.14, 48.63], [-8.42, 6.53, 46.34], [-5.66, 4.82, 46.42], [-4.67, 6.45, 44.36], [-6.9, 8.12, 44.35], [-8.38, 6.45, 42.23], [-5.67, 4.81, 42.22], [-4.67, 6.45, 40.09], [-6.9, 8.12, 40.09], [-8.38, 6.45, 37.96], [-5.67, 4.81, 37.96], [-4.67, 6.45, 35.83], [-6.9, 8.12, 35.83], [-8.42, 6.53, 33.81], [-5.67, 4.81, 33.75], [-4.54, 6.5, 31.38], [-6.91, 8.09, 31.48], [-8.35, 6.57, 29.57], [-5.56, 4.86, 29.44], [-13.27, 9.91, 50.5], [-10.56, 8.14, 50.77], [-9.49, 9.84, 48.85], [-11.82, 1.53, 48.63], [-13.35, 9.83, 46.34], [-10.6, 8.13, 46.42], [-9.61, 9.75, 44.36], [-11.84, 1.51, 44.35], [-13.32, 9.75, 42.23], [-10.6, 8.12, 42.22], [-9.61, 9.75, 40.09], [-11.84, 1.51, 40.09], [-13.32, 9.75, 37.96], [-10.6, 8.12, 37.96], [-9.61, 9.75, 35.83], [-11.84, 1.51, 35.83], [-13.36, 9.82, 33.83], [-10.59, 8.16, 33.76], [-9.51, 9.85, 31.19], [-11.85, 1.53, 31.48], [-13.35, 9.91, 29.65], [-10.59, 8.13, 29.3], [-3.39, 3.29, 50.5], [-0.69, 1.52, 50.77], [-14.43, 3.22, 48.85], [-1.94, 4.83, 48.63], [-3.48, 3.22, 46.34], [-0.72, 1.51, 46.42], [-14.55, 3.14, 44.36], [-1.96, 4.81, 44.35], [-3.44, 3.14, 42.23], [-0.73, 1.51, 42.22], [-14.55, 3.14, 40.09], [-1.96, 4.81, 40.09], [-3.44, 3.14, 37.96], [-0.73, 1.51, 37.96], [-14.55, 3.14, 35.83], [-1.96, 4.81, 35.83], [-3.48, 3.21, 33.82], [-0.73, 1.52, 33.75], [-14.46, 3.23, 31.43], [-1.91, 4.88, 31.64], [-3.37, 3.26, 29.67], [-0.8, 1.49, 29.59], [-0.92, 6.6, 50.5], [-13.03, 4.83, 50.77], [-11.96, 6.53, 48.85], [-14.28, 8.14, 48.63], [-1.01, 6.53, 46.34], [-13.07, 4.82, 46.42], [-12.08, 6.45, 44.36], [-14.31, 8.12, 44.35], [-0.97, 6.45, 42.23], [-13.07, 4.81, 42.22], [-12.08, 6.45, 40.09], [-14.31, 8.12, 40.09], [-0.97, 6.45, 37.96], [-13.07, 4.81, 37.96], [-12.08, 6.45, 35.83], [-14.31, 8.12, 35.83], [-1.01, 6.51, 33.82], [-13.06, 4.85, 33.74], [-11.97, 6.58, 31.36], [-14.29, 8.17, 31.59], [-0.93, 6.6, 29.74], [-13.08, 4.93, 29.49], [-5.86, 9.91, 50.5], [-3.16, 8.14, 50.77], [-2.08, 9.84, 48.85], [-4.41, 1.53, 48.63], [-5.95, 9.83, 46.34], [-3.19, 8.13, 46.42], [-2.2, 9.75, 44.36], [-4.43, 1.51, 44.35], [-5.91, 9.75, 42.23], [-3.2, 8.12, 42.22], [-2.2, 9.75, 40.09], [-4.43, 1.51, 40.09], [-5.91, 9.75, 37.96], [-3.2, 8.12, 37.96], [-2.2, 9.75, 35.83], [-4.43, 1.51, 35.83], [-5.96, 9.84, 33.81], [-3.22, 8.11, 33.82], [-2.13, 9.8, 31.41], [-4.43, 1.52, 31.56], [-5.84, 9.85, 29.63], [-3.16, 8.11, 29.41]], "relaxed_positions_A": [[-6.17, 6.53, 6.83], [-8.64, 9.69, 7.7], [-8.64, 6.43, 8.75], [-6.17, 1.1, 9.14], [-6.18, 4.21, 9.71], [-6.17, 8.26, 10.77], [-8.64, 1.68, 11.32], [-8.64, 5.66, 12.11], [-8.64, 8.75, 13.06], [-6.17, 3.78, 13.08], [-6.17, 0.69, 13.94], [-6.17, 6.66, 14.9], [-8.64, 3.27, 15.36], [-8.64, 9.23, 16.31], [-8.64, 6.14, 17.18], [-6.17, 1.18, 17.2], [-6.17, 4.27, 18.06], [-6.17, 8.23, 19.02], [-8.64, 1.69, 19.48], [-8.64, 5.65, 20.43], [-8.64, 8.75, 21.3], [-6.17, 3.78, 21.32], [-6.17, 0.68, 22.24], [-6.13, 6.78, 22.97], [-8.77, 3.26, 23.45], [-8.87, 9.32, 24.66], [-8.47, 6.2, 25.17], [-6.12, 0.89, 25.48], [-6.37, 4.04, 26.0], [-6.3, 7.87, 26.92], [-1.23, 6.53, 6.83], [-3.7, 9.69, 7.7], [-3.7, 6.43, 8.75], [-1.23, 1.1, 9.14], [-1.24, 4.21, 9.71], [-1.23, 8.26, 10.77], [-3.7, 1.68, 11.32], [-3.7, 5.66, 12.11], [-3.7, 8.75, 13.06], [-1.23, 3.78, 13.08], [-1.23, 0.69, 13.94], [-1.23, 6.66, 14.9], [-3.7, 3.27, 15.36], [-3.7, 9.23, 16.31], [-3.7, 6.14, 17.18], [-1.23, 1.18, 17.2], [-1.23, 4.27, 18.06], [-1.23, 8.23, 19.02], [-3.7, 1.69, 19.48], [-3.7, 5.65, 20.43], [-3.7, 8.75, 21.3], [-1.23, 3.78, 21.32], [-1.17, 0.69, 22.27], [-1.14, 6.52, 23.26], [-3.59, 3.29, 23.61], [-3.47, 9.13, 24.62], [-3.92, 6.06, 25.51], [-1.21, 1.49, 25.55], [-1.43, 4.62, 26.81], [-3.83, 1.59, 27.44], [-11.1, 6.53, 6.83], [-13.58, 9.69, 7.7], [-13.58, 6.43, 8.75], [-11.11, 1.1, 9.14], [-11.11, 4.21, 9.71], [-11.11, 8.26, 10.77], [-13.58, 1.68, 11.32], [-13.58, 5.66, 12.11], [-13.58, 8.75, 13.06], [-11.11, 3.78, 13.08], [-11.11, 0.69, 13.94], [-11.11, 6.66, 14.9], [-13.58, 3.27, 15.36], [-13.58, 9.23, 16.31], [-13.58, 6.14, 17.18], [-11.11, 1.18, 17.2], [-11.11, 4.27, 18.06], [-11.11, 8.23, 19.02], [-13.58, 1.69, 19.48], [-13.58, 5.65, 20.43], [-13.58, 8.75, 21.3], [-11.11, 3.78, 21.32], [-11.17, 0.67, 22.13], [-11.14, 6.66, 23.13], [-13.55, 3.3, 23.57], [-13.55, 9.1, 24.98], [-13.53, 5.86, 25.62], [-11.13, 1.54, 25.23], [-10.7, 4.57, 26.51], [-13.36, 2.3, 27.11], [-10.84, 3.29, 50.49], [-8.13, 1.52, 50.76], [-7.06, 3.22, 48.84], [-9.39, 4.84, 48.62], [-10.92, 3.22, 46.33], [-8.17, 1.52, 46.41], [-7.18, 3.14, 44.34], [-9.41, 4.82, 44.34], [-10.89, 3.14, 42.21], [-8.17, 1.51, 42.21], [-7.18, 3.14, 40.08], [-9.41, 4.82, 40.08], [-10.89, 3.14, 37.95], [-8.17, 1.51, 37.95], [-7.18, 3.14, 35.82], [-9.41, 4.82, 35.82], [-10.92, 3.23, 33.83], [-8.15, 1.52, 33.7], [-7.02, 3.2, 31.24], [-9.37, 4.82, 31.46], [-10.87, 3.32, 29.61], [-8.04, 1.51, 29.24], [-8.37, 6.6, 50.49], [-5.67, 4.83, 50.76], [-4.59, 6.53, 48.84], [-6.92, 8.14, 48.62], [-8.45, 6.53, 46.33], [-5.7, 4.82, 46.41], [-4.71, 6.45, 44.34], [-6.94, 8.12, 44.34], [-8.42, 6.45, 42.21], [-5.7, 4.82, 42.21], [-4.71, 6.45, 40.08], [-6.94, 8.12, 40.08], [-8.42, 6.45, 37.95], [-5.7, 4.82, 37.95], [-4.71, 6.45, 35.82], [-6.94, 8.12, 35.82], [-8.46, 6.55, 33.83], [-5.68, 4.82, 33.71], [-4.55, 6.5, 31.35], [-6.92, 8.1, 31.46], [-8.36, 6.57, 29.57], [-5.56, 4.85, 29.43], [-13.31, 9.91, 50.49], [-10.6, 8.14, 50.76], [-9.53, 9.84, 48.84], [-11.86, 1.53, 48.62], [-13.39, 9.84, 46.33], [-10.64, 8.13, 46.41], [-9.65, 9.75, 44.34], [-11.88, 1.51, 44.34], [-13.36, 9.75, 42.21], [-10.64, 8.12, 42.21], [-9.65, 9.75, 40.08], [-11.88, 1.51, 40.08], [-13.36, 9.75, 37.95], [-10.64, 8.12, 37.95], [-9.65, 9.75, 35.82], [-11.88, 1.51, 35.82], [-13.39, 9.85, 33.85], [-10.59, 8.17, 33.72], [-9.48, 9.84, 31.19], [-11.84, 1.53, 31.48], [-13.35, 9.92, 29.66], [-10.57, 8.14, 29.3], [-3.43, 3.29, 50.49], [-0.73, 1.52, 50.76], [-14.47, 3.22, 48.84], [-1.98, 4.84, 48.62], [-3.52, 3.22, 46.33], [-0.76, 1.52, 46.41], [-14.59, 3.14, 44.34], [-2.0, 4.82, 44.34], [-3.48, 3.14, 42.21], [-0.77, 1.51, 42.21], [-14.59, 3.14, 40.08], [-2.0, 4.82, 40.08], [-3.48, 3.14, 37.95], [-0.77, 1.51, 37.95], [-14.59, 3.14, 35.82], [-2.0, 4.82, 35.82], [-3.52, 3.23, 33.83], [-0.75, 1.52, 33.73], [-14.45, 3.23, 31.42], [-1.91, 4.9, 31.62], [-3.35, 3.29, 29.71], [-0.79, 1.49, 29.57], [-0.96, 6.6, 50.49], [-13.07, 4.83, 50.76], [-12.0, 6.53, 48.84], [-14.32, 8.14, 48.62], [-1.05, 6.53, 46.33], [-13.11, 4.82, 46.41], [-12.12, 6.45, 44.34], [-14.35, 8.12, 44.34], [-1.01, 6.45, 42.21], [-13.11, 4.82, 42.21], [-12.12, 6.45, 40.08], [-14.35, 8.12, 40.08], [-1.01, 6.45, 37.95], [-13.11, 4.82, 37.95], [-12.12, 6.45, 35.82], [-14.35, 8.12, 35.82], [-1.05, 6.54, 33.84], [-13.07, 4.85, 33.71], [-11.96, 6.57, 31.35], [-14.29, 8.17, 31.58], [-0.91, 6.63, 29.73], [-13.07, 4.92, 29.48], [-5.9, 9.91, 50.49], [-3.2, 8.14, 50.76], [-2.12, 9.84, 48.84], [-4.45, 1.53, 48.62], [-5.99, 9.84, 46.33], [-3.23, 8.13, 46.41], [-2.24, 9.75, 44.34], [-4.47, 1.51, 44.34], [-5.95, 9.75, 42.21], [-3.24, 8.12, 42.21], [-2.24, 9.75, 40.08], [-4.47, 1.51, 40.08], [-5.95, 9.75, 37.95], [-3.24, 8.12, 37.95], [-2.24, 9.75, 35.82], [-4.47, 1.51, 35.82], [-5.99, 9.85, 33.82], [-3.24, 8.12, 33.8], [-2.13, 9.79, 31.39], [-4.44, 1.51, 31.54], [-5.81, 9.86, 29.63], [-3.14, 8.12, 29.38]], "largest_force_eV_per_A": 0.041}, "notes_on_the_results": {"warnings": ["The joined cell has rearranged, moving an atom of Br in BaBr₂ by 4.5 Å, and another search could end elsewhere.", "Alone, the slab of BaBr₂ has rearranged, moving an atom of Br by 3.5 Å, much as in the joined cell. Its bare levels are that slab's, and the work is measured against it.", "The comparison with measurements had no search of the whole zone, and took every spin–orbit shift from r²SCAN, so it doesn't test how the edges of GeTe are found here."]}, "run_times": ["structure search with the learned potential PET-MAD and D3 (222 atoms): 403 s on 16 vCPUs (Intel Xeon).", "r²SCAN+rVV10 potentials and edges of a bulk crystal in our DFT code, 2 runs (2 to 12 atoms): 6 to 11 s each on 16 vCPUs (AMD EPYC).", "HSE06 band edges of a bulk crystal in our DFT code, 2 runs (2 to 12 atoms): 11 s each on 16 vCPUs (AMD EPYC, Intel Xeon).", "r²SCAN+rVV10 relaxation of a slab in our DFT code, 5 runs (90 to 222 atoms): 100 to 1,667 s each on 16 vCPUs (Intel Xeon).", "r²SCAN+rVV10 single point of a slab in our DFT code, 5 runs (90 to 222 atoms): 52 to 732 s each on 16 vCPUs (Intel Xeon).", "HSE06 band edges of BaBr₂, at listed points and over the zone, in our DFT code (12 atoms): 16 s on 16 vCPUs (Intel Xeon).", "HSE06 band edges of GeTe, at listed points and over the zone, in our DFT code (2 atoms): 11 s on 16 vCPUs (AMD EPYC).", "HSE06 band edges of GeTe over the zone, without and with spin–orbit coupling, each started from r²SCAN, in our DFT code (2 atoms): 110 s on 16 vCPUs (Intel Xeon)."]}